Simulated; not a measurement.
{"formula": "MnNiAl12", "space_group": "Amm2", "property": "magnetic ground state among collinear orders", "method": {"name": "r²SCAN", "program": "dft", "known_error": "On metals of V to Ni other than oxides and halides in our tests, it told rightly whether a magnet has a net moment or is an antiferromagnet in 82 of 96, made strong magnets' net moments 14% too large on average, and gave moments to 13 of 22 that have no magnetic order. Its competing phases and elements may have used any of our builds. Put on one zero, their energies agreed within 0.13 meV per atom in nine of ten, but about one magnetic run in fifty ended in another state."}, "notes": ["The moments are spins alone, and a site's is that within a sphere whose radius is about 0.4 of its atom's shortest bond.", "Plain r²SCAN's moments in the antiferromagnetic metals that we tested were about right where the measured ones are large, but 1 to 2 μB too high where those are about 2 μB or less. Plain r²SCAN also gives moments, small or large, to many metals that have no magnetic order."], "caution": "Some of these results are doubtful; see the notes after them.", "values": {"magnetic_order": "antiferromagnetic", "kind_of_order_is_decided_in_this_method": true, "net_moment_μB_per_formula_unit": 0.0, "site_moments_μB": {"Mn": [1.6, -1.6]}, "list_of_orders": [{"order": "the ground state's order (spins opposed in all of the Mn–Mn pairs at 4.93 Å, none at 7.44 Å and all at 8.72 Å)", "energy_meV_per_magnetic_atom": -30}, {"order": "spins opposed in half of the Mn–Mn pairs at 4.93 Å, all at 7.44 Å and all at 8.72 Å", "energy_meV_per_magnetic_atom": -13.9}, {"order": "spins opposed in all of the Mn–Mn pairs at 4.93 Å, none at 7.44 Å and none at 8.72 Å", "energy_meV_per_magnetic_atom": -11.8}, {"order": "spins opposed in half of the Mn–Mn pairs at 4.93 Å, none at 7.44 Å and all at 8.72 Å", "energy_meV_per_magnetic_atom": -8.6}, {"order": "parallel spins", "energy_meV_per_magnetic_atom": 0}]}, "structure": {"cell": {"a": 8.714, "b": 7.445, "c": 6.473}, "sites": [["Mn", "2a", 0, 0, 0], ["Ni", "2b", 0.5, 0, 0.0672], ["Al", "4c", 0.1508, 0, 0.6803], ["Al", "4c", 0.3481, 0, 0.3875], ["Al", "4d", 0, 0.18, 0.3304], ["Al", "4e", 0.5, 0.1826, 0.7387], ["Al", "8f", 0.2511, 0.1789, 0.0305]], "relaxed_in": "r²SCAN", "starting_structure": "a guess, made by putting other elements into another crystal's structure, and relaxing or resizing it with learned potentials"}, "ground_state": {"method": "r²SCAN", "program": "dft", "energy_above_hull_meV_per_atom": 44}, "notes_on_the_results": {"notes": ["By their coarse meshes of k-points, the list's energies can be several meV off.", "Spins are opposed in all of the Mn–Mn pairs at 4.93 Å and in none at 6.47 Å. The spins form alternating (120) layers, 3.4 Å apart.", "This is the lowest state found from 12 collinear starts. The list's distances and energies, per Mn, are from rougher runs with fewer k-points, on the structure relaxed from parallel spins. With the two compared states relaxed and with the full k-points, this state lies 31 meV per Mn below parallel spins. The list leaves out further states, from −4.2 up."]}}